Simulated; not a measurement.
{"property": "how strain changes a point defect's energies", "host": "silicon", "formula": "Si", "defect": "As on a site of Si paired with Pt on a site of Si", "symbol": "As_Si–Pt_Si", "method": "Plane-wave PAW DFT, in a supercell of 256 sites with one k-point away from Γ, Gaussian smearing of 0.01 eV and no symmetry, at 0 K and without vibrations, dispersion or spin–orbit coupling. Each charge starts from its own lowest site, structure and spin, which a search of many sites, rebonded shapes and random moves had found in r²SCAN and HSE06, without strain and with an older build. Other low shapes or spins were tried again here, and any that came lower was taken. HSE06 relaxed the atoms to 0.005 eV/Å without strain, and to 0.01 at each strain of the series. DD-r²SCAN and r²SCAN each moved the atoms again, without strain. Each method has its own lattice and elastic constants, and its cutoff's middle is 390 eV in HSE06, 570 eV in DD-r²SCAN and 570 eV in r²SCAN. DD-r²SCAN is a dielectric-dependent global hybrid on r²SCAN, whose 8.5% of exact exchange is the inverse of r²SCAN's optical permittivity. G₀W₀ gives only the slope of the host's gap, on r²SCAN's orbitals and lattice and among 6×6×6 k-points, and warned that its gap or screening isn't converged. Each relaxed cell was searched for lower electronic states, with an open shell's net spin held. A strained one starts from the unstrained structure and magnetic order, so another form may come lower under strain. Dipoles come from the stress less the perfect supercell's, averaged over the defect's own symmetry. Charged formation energies have Kumagai and Oba's correction, with r²SCAN's static permittivity and its slope in the strain. Their dipoles take the band edge's own slope, in place of the program's estimated offset.", "known_error": "Against measurements, and as a share of their mean size, HSE06 missed the volumes of 12 dopants in Si, Ge, GaAs and diamond by 20% on average, the pressure shifts of 16 levels in Si, Ge, GaAs and InP by 19%, and the traceless dipoles of 6 defects in Si and diamond by 26%, with every clear sign right. Most of those levels' shifts are largely the band's own. No other host was checked, and so no oxide or nitride.", "definitions": "Strain and stress are positive in tension. The conventional cell's a lies along x and its b in the plane of x and y, and tensors are listed as xx, yy, zz, yz, xz and xy. The elastic dipole is minus the formation energy's slope in the strain, with the atoms' chemical potentials fixed. The relaxation volume is that energy's slope in the pressure, where 1 Å³ is 6.24 meV/GPa. It's the crystal's change of volume at a fixed number of sites. An atom's listed neighbours are only its nearest, and may leave out bonds that are over about a tenth longer. A charged defect's values depend on where its electrons go, and have the Fermi level tied to the valence band's top unless they name the conduction band. Where a strain splits either edge, dipoles and slopes take its mean, while the series takes the highest valence state and the lowest conduction one. Under biaxial strain the crystal is a film on the named plane with a free face, and under uniaxial stress a bar along the named direction with free sides, both by linear elasticity. Slopes are for the printed orientation under each equivalent plane or direction. The series takes at each sign the one that lowers the energy most, as if the defect could turn. Each charge is oriented and turned by itself, so the difference of two charges' printed slopes needn't be a level's.", "notes": ["At the charge -1: Another spin lay close in the search, so the spin is uncertain.", "At a uniaxial strain of -1% in HSE06, the charge -1 may have changed its form, as an atom moved 0.19 Å and its energy is 19 meV lower than the stresses account for."], "host_crystal": {"space_group": "Fd-3m", "a_b_c_Å": {"HSE06": [5.439, 5.439, 5.439], "DD-r²SCAN": [5.438, 5.438, 5.438], "r²SCAN": [5.444, 5.444, 5.444]}, "volume_per_atom_Å3": {"HSE06": 20.11, "DD-r²SCAN": 20.1, "r²SCAN": 20.17}, "bulk_modulus_GPa": {"HSE06": 98, "DD-r²SCAN": 99, "r²SCAN": 97}, "elastic_constants_in_HSE06_GPa": {"C11": 169, "C12": 63, "C44": 81}, "band_gap_eV": {"HSE06": 1.14, "DD-r²SCAN": 1.13, "r²SCAN": 0.77}, "gap_under_pressure_meV_per_GPa": {"HSE06": -17.8, "DD-r²SCAN": -17.0, "r²SCAN": -17.7, "G₀W₀": -15.4}, "dipole_to_add_per_unit_charge_for_the_conduction_band_in_HSE06_eV": [-1.7, -1.7, -1.7, 0.0, 0.0, 0.0]}, "states": [{"charge": 1, "net_spin_μB": 0, "structure_in_HSE06": {"point_group_within_0.04_Å": "3m", "in_words": "One As has 3 Si at 2.38 Å and 1 Pt at 2.44 Å, and lies 0.24 Å from a site of Si, which in the perfect crystal has 4 neighbours at a mean 2.35 Å. One Pt has 3 Si at 2.34 Å and 1 As at 2.44 Å, and lies 0.15 Å from a site of Si, which in the perfect crystal has 4 neighbours at a mean 2.35 Å.", "nearest_atoms_Å": ["As 0.70 0.70 0.70", "Pt -0.70 -0.70 -0.70", "Si -2.16 -2.16 0.40", "Si -2.16 0.40 -2.16", "Si 0.40 -2.16 -2.16", "Si 2.02 -0.78 2.02", "Si -0.78 2.02 2.02", "Si 2.02 2.02 -0.78"]}, "Bader_charges_and_volumes_in_HSE06": "As -1.09 e and 26.4 Å³; Pt -1.49 e and 29.0 Å³", "elastic_dipole_eV": {"HSE06": [0.0, 0.0, 0.0, 6.0, 6.0, 6.0], "DD-r²SCAN": [0.1, 0.1, 0.1, 6.0, 6.0, 6.0], "r²SCAN": [0.3, 0.3, 0.3, 5.9, 5.9, 5.9]}, "relaxation_volume_Å3": {"HSE06": 0.1, "DD-r²SCAN": 0.2, "r²SCAN": 0.5}, "relaxation_volume_with_the_Fermi_level_at_the_conduction_band_Å3": {"HSE06": -2.8, "DD-r²SCAN": -2.6, "r²SCAN": -2.3}, "slopes_of_the_formation_energy": {"meV_per_%_of_biaxial_strain": {"(0 0 1), (0 1 0), (1 0 0)": {"HSE06": 0, "DD-r²SCAN": -1, "r²SCAN": -4}}, "meV_per_%_of_strain_under_uniaxial_stress": {"[1 1 0], [0 1 1], [1 0 1]": {"HSE06": -64, "DD-r²SCAN": -65, "r²SCAN": -64}, "[1 -1 0], [1 0 -1], [0 1 -1]": {"HSE06": 64, "DD-r²SCAN": 63, "r²SCAN": 61}}}}, {"charge": 0, "net_spin_μB": 1, "structure_in_HSE06": {"point_group_within_0.04_Å": "m", "in_words": "One As has 3 Si at 2.37 to 2.38 Å and 1 Pt at 2.43 Å, and lies 0.20 Å from a site of Si, which in the perfect crystal has 4 neighbours at a mean 2.35 Å. One Pt has 3 Si at 2.31 to 2.33 Å and 1 As at 2.43 Å, and lies on a site of Si, which in the perfect crystal has 4 neighbours at a mean 2.35 Å. The largest moments, in μB, are 0.25 on Pt, 0.13 on Si and 0.12 on Si.", "nearest_atoms_Å": ["As -0.70 -0.71 0.70", "Pt 0.70 0.71 -0.70", "Si 2.13 -0.41 -2.12", "Si -0.47 2.05 -2.20", "Si 2.20 2.04 0.47", "Si -2.03 0.73 2.03", "Si -2.02 -2.04 -0.76", "Si 0.76 -2.04 2.02"]}, "Bader_charges_and_volumes_in_HSE06": "As -1.09 e and 26.2 Å³; Pt -1.58 e and 29.4 Å³", "elastic_dipole_eV": {"HSE06": [1.8, -3.0, 1.8, -5.6, -2.4, 5.6], "DD-r²SCAN": [1.9, -2.9, 1.9, -5.6, -2.3, 5.6], "r²SCAN": [1.9, -2.7, 1.9, -5.5, -2.3, 5.5]}, "relaxation_volume_Å3": {"HSE06": 0.4, "DD-r²SCAN": 0.4, "r²SCAN": 0.6}, "slopes_of_the_formation_energy": {"meV_per_%_of_biaxial_strain": {"(0 0 1), (1 0 0)": {"HSE06": 25, "DD-r²SCAN": 24, "r²SCAN": 22}, "(0 1 0)": {"HSE06": -59, "DD-r²SCAN": -58, "r²SCAN": -59}}, "meV_per_%_of_strain_under_uniaxial_stress": {"[1 1 0], [0 1 -1]": {"HSE06": -48, "DD-r²SCAN": -48, "r²SCAN": -48}, "[1 -1 0], [0 1 1]": {"HSE06": 71, "DD-r²SCAN": 71, "r²SCAN": 68}, "[1 0 -1]": {"HSE06": -53, "DD-r²SCAN": -52, "r²SCAN": -52}, "[1 0 1]": {"HSE06": -3, "DD-r²SCAN": -3, "r²SCAN": -3}}}}, {"charge": -1, "net_spin_μB": 0, "structure_in_HSE06": {"point_group_within_0.04_Å": "m", "in_words": "One As has 3 Si at 2.37 to 2.38 Å and 1 Pt at 2.43 Å, and lies on a site of Si, which in the perfect crystal has 4 neighbours at a mean 2.35 Å. One Pt has 3 Si at 2.28 to 2.31 Å and 1 As at 2.43 Å, and lies on a site of Si, which in the perfect crystal has 4 neighbours at a mean 2.35 Å.", "nearest_atoms_Å": ["As -0.69 0.69 -0.72", "Pt 0.69 -0.69 0.72", "Si 2.07 -2.07 -0.46", "Si -0.57 -2.23 1.89", "Si 2.23 0.57 1.89", "Si -2.06 2.06 0.65", "Si -2.03 -0.72 -2.08", "Si 0.72 2.03 -2.08"]}, "elastic_dipole_eV": {"HSE06": [3.3, 3.3, -6.0, -5.0, 5.0, 1.4], "DD-r²SCAN": [3.3, 3.3, -5.8, -5.1, 5.1, 1.4], "r²SCAN": [3.3, 3.3, -5.5, -5.0, 5.0, 1.3]}, "relaxation_volume_Å3": {"HSE06": 0.4, "DD-r²SCAN": 0.4, "r²SCAN": 0.6}, "relaxation_volume_with_the_Fermi_level_at_the_conduction_band_Å3": {"HSE06": 3.2, "DD-r²SCAN": 3.1, "r²SCAN": 3.4}, "slopes_of_the_formation_energy": {"meV_per_%_of_biaxial_strain": {"(0 0 1)": {"HSE06": -111, "DD-r²SCAN": -107, "r²SCAN": -106}, "(0 1 0), (1 0 0)": {"HSE06": 51, "DD-r²SCAN": 49, "r²SCAN": 47}}, "meV_per_%_of_strain_under_uniaxial_stress": {"[1 1 0]": {"HSE06": -66, "DD-r²SCAN": -65, "r²SCAN": -63}, "[1 -1 0]": {"HSE06": -37, "DD-r²SCAN": -35, "r²SCAN": -36}, "[1 0 -1], [0 1 1]": {"HSE06": 77, "DD-r²SCAN": 77, "r²SCAN": 74}, "[1 0 1], [0 1 -1]": {"HSE06": -29, "DD-r²SCAN": -31, "r²SCAN": -31}}}}], "levels": [{"transition": "(+1/0)", "above_the_valence_band_eV": {"HSE06": 0.61, "DD-r²SCAN": 0.57, "r²SCAN": 0.42}, "growth_of_its_distance_from_the_valence_band_meV_per_GPa": {"HSE06": 2, "DD-r²SCAN": 2, "r²SCAN": 1}, "growth_of_its_distance_from_the_conduction_band_meV_per_GPa": {"HSE06": -20, "DD-r²SCAN": -19, "r²SCAN": -19}}, {"transition": "(0/-1)", "notes": ["In r²SCAN it lies outside the gap."], "above_the_valence_band_eV": {"HSE06": 1.02, "DD-r²SCAN": 1.02, "r²SCAN": 0.82}, "growth_of_its_distance_from_the_valence_band_meV_per_GPa": {"HSE06": 0, "DD-r²SCAN": 0, "r²SCAN": 0}, "growth_of_its_distance_from_the_conduction_band_meV_per_GPa": {"HSE06": -18, "DD-r²SCAN": -17, "r²SCAN": -17}}], "agreement_of_the_methods": "Each of the defect's volumes and slopes has 3 methods. Of the 17 that aren't close to zero, they agree on every sign, and their range is a median 5% of the largest size.", "series_in_HSE06": {"hydrostatic_pressure": {"volume_change_%": [-1.5, 0.0, 1.5], "pressure_GPa": [1.52, 0.0, -1.42], "band_gap_eV": [1.109, 1.136, 1.162], "charge_+1": {"change_in_formation_energy_meV": [1, 0, -1], "the_same_at_the_conduction_band_meV": [-26, 0, 25], "mean_distance_from_As_to_its_3_nearest_Si_Å": [2.369, 2.381, 2.393], "mean_distance_from_Pt_to_its_3_nearest_Si_Å": [2.327, 2.336, 2.345]}, "charge_0": {"change_in_formation_energy_meV": [3, 0, -4], "mean_distance_from_As_to_its_3_nearest_Si_Å": [2.362, 2.374, 2.387], "mean_distance_from_Pt_to_its_3_nearest_Si_Å": [2.313, 2.322, 2.33]}, "charge_-1": {"change_in_formation_energy_meV": [2, 0, -4], "mean_distance_from_As_to_its_3_nearest_Si_Å": [2.36, 2.373, 2.386], "mean_distance_from_Pt_to_its_3_nearest_Si_Å": [2.291, 2.298, 2.306]}, "(+1/0)_above_the_valence_band_eV": [0.608, 0.605, 0.603], "(0/-1)_above_the_valence_band_eV": [1.018, 1.019, 1.019]}, "biaxial_strain_on_(0 0 1)_unless_another_is_named": {"strain_%": [-2.0, -1.0, 0.0, 1.0, 2.0], "stress_GPa": [-3.92, -1.9, 0.0, 1.8, 3.49], "volume_change_per_unit_strain": 1.26, "band_gap_eV": [0.89, 1.015, 1.136, 0.965, 0.799], "rise_of_the_valence_top_beyond_its_mean_slope_meV": [97, 46, 0, 86, 169], "what_spin–orbit_coupling_would_add_to_that_rise_meV": [0, 0, 0, -14, -16], "charge_+1": {"change_in_formation_energy_meV": [-3, 22, 0, 64, 96], "the_same_at_the_conduction_band_meV": [-249, -100, 0, -107, -241], "mean_distance_from_As_to_its_3_nearest_Si_Å": [2.367, 2.373, 2.381, 2.393, 2.406], "mean_distance_from_Pt_to_its_3_nearest_Si_Å": [2.324, 2.33, 2.336, 2.344, 2.354]}, "charge_0": {"plane": ["(0 0 1)", "(0 0 1)", null, "(0 1 0)", "(0 1 0)"], "change_in_formation_energy_meV": [-149, -60, 0, -75, -169], "mean_distance_from_As_to_its_3_nearest_Si_Å": [2.356, 2.365, 2.374, 2.386, 2.399], "mean_distance_from_Pt_to_its_3_nearest_Si_Å": [2.31, 2.316, 2.322, 2.33, 2.338]}, "charge_-1": {"plane": ["(0 1 0)", "(0 1 0)", null, "(0 0 1)", "(0 0 1)"], "change_in_formation_energy_meV": [-276, -126, 0, -207, -427], "mean_distance_from_As_to_its_3_nearest_Si_Å": [2.351, 2.361, 2.373, 2.385, 2.397], "mean_distance_from_Pt_to_its_3_nearest_Si_Å": [2.286, 2.292, 2.298, 2.305, 2.313]}, "(+1/0)_above_the_valence_band_eV": [0.46, 0.524, 0.605, 0.467, 0.34], "(0/-1)_above_the_valence_band_eV": [0.892, 0.954, 1.019, 0.887, 0.762], "notes": ["At -2%, (0/-1) lies in the conduction band, so the charge -1 isn't stable in the gap there, though the supercell holds it."]}, "uniaxial_stress_along_[1 1 0]_unless_another_is_named": {"strain_%": [-1.0, 0.0, 1.0], "stress_GPa": [-1.76, 0.0, 1.7], "volume_change_per_unit_strain": 0.59, "band_gap_eV": [1.027, 1.136, 1.048], "rise_of_the_valence_top_beyond_its_mean_slope_meV": [74, 0, 40], "what_spin–orbit_coupling_would_add_to_that_rise_meV": [-13, 0, -5], "charge_+1": {"direction": ["[1 -1 0]", null, "[1 1 0]"], "change_in_formation_energy_meV": [6, 0, -37], "the_same_at_the_conduction_band_meV": [-103, 0, -125], "mean_distance_from_As_to_its_3_nearest_Si_Å": [2.375, 2.381, 2.385], "mean_distance_from_Pt_to_its_3_nearest_Si_Å": [2.332, 2.336, 2.339]}, "charge_0": {"direction": ["[1 -1 0]", null, "[1 0 -1]"], "change_in_formation_energy_meV": [-98, 0, -63], "mean_distance_from_As_to_its_3_nearest_Si_Å": [2.368, 2.374, 2.379], "mean_distance_from_Pt_to_its_3_nearest_Si_Å": [2.318, 2.322, 2.325]}, "charge_-1": {"direction": ["[1 0 -1]", null, "[1 1 0]"], "change_in_formation_energy_meV": [-200, 0, -106], "mean_distance_from_As_to_its_3_nearest_Si_Å": [2.366, 2.373, 2.379], "mean_distance_from_Pt_to_its_3_nearest_Si_Å": [2.295, 2.298, 2.302]}, "(+1/0)_above_the_valence_band_eV": [0.501, 0.605, 0.579], "(0/-1)_above_the_valence_band_eV": [0.917, 1.019, 0.976]}}, "run_times": ["HSE06 relaxation and search for lower states of the perfect supercell, in the DFT code (256 atoms): 30 s on one H200.", "HSE06 relaxation and search for lower states, in the DFT code, 5 runs (256 atoms): 56 to 98 s each on one H100.", "HSE06 relaxations and searches for lower states under strain of the perfect supercell, in the DFT code, 3 runs (256 atoms): 59 to 105 s each on one H100.", "HSE06 relaxations and searches for lower states under strain of the perfect supercell, in the DFT code, 3 runs (256 atoms): 56 to 65 s each on one H200.", "HSE06 relaxations and searches for lower states under strain, in the DFT code, 3 runs (256 atoms): 313 to 357 s each on one H100.", "r²SCAN relaxation and search for lower states of the perfect supercell, in the DFT code (256 atoms): 229 s on 16 vCPUs (AMD EPYC).", "r²SCAN relaxation, in the DFT code (256 atoms): 363 s on 16 vCPUs (AMD EPYC 9755).", "r²SCAN relaxation, in the DFT code (256 atoms): 786 s on 8 vCPUs (AMD EPYC 9755).", "HSE06 relaxation, in the DFT code, 2 runs (256 atoms): 18 to 22 s each on one H100.", "DD-r²SCAN relaxation and search for lower states of the perfect supercell, in the DFT code (256 atoms): 62 s on one H200.", "DD-r²SCAN relaxation and search for lower states, in the DFT code, 3 runs (256 atoms): 82 to 110 s each on one H100.", "r²SCAN relaxation and search for lower states, in the DFT code, 3 runs (256 atoms): 485 to 1,164 s each on 16 vCPUs (AMD EPYC 9755, Intel Xeon 6975P-C)."]}